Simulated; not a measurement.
{"series": "Wet etching by HF₂⁻, with 4 further water molecules: M(OH)₃–OM(OH)₃", "what_changes": "the element M", "about": "These values are gathered from the members' own records, and the series may have further members that aren't given here. A pair of members is compared in the methods that have both. The methods disagree on it if two put it in opposite orders, each by more than any stated margin, and it's otherwise too close to tell if one is within that margin. Signs are counted likewise. A percentage is null where the mean size is within the margin. Agreement between methods doesn't show that they're right.", "quantities": [{"quantity": "the free-energy barrier at 25 °C, in kJ/mol, as the largest rise from the separate reactants, their complex or an intermediate", "methods_and_checks": ["Each cluster is a free molecule, whose name gives the bond that breaks after a dash, or as atoms 1 and 2 of its SMILES, and one step's rate isn't a film's etch rate. The functionals' values are def2-TZVPD single points by PySCF 2.15.1, in SMD water unless another continuum is named, on B3LYP-D4's structures, which a learned potential proposed, and with B3LYP-D4's vibrations. Any CCSD(T) is Psi4 1.11's DLPNO, with MP2's correction to the basis limit and ωB97M-V's solvation. The separate reactants are the cluster alone, and the etchant with its waters, each at 1 mol/L but for water, which is pure. Every method's barrier is along the path whose top is the lowest found by ωB97M-V, though it may start from a minimum beside that path, and every method's highest free energy is on that same path, which needn't be the lowest by the other methods. These calculations missed their check against measurements. ωB97M-V's barriers are 13 kJ/mol (17%) off on average for molecules in water, and order 49 of 53 clearly different pairs rightly, but its differences are about as far off as the measured ones are large. Against films' etch rates it's 27 kJ/mol (30%) off for Si, Ge and their compounds, and 44 (54%) too low for metals' oxides. It orders only 24 of 35 clear pairs of films rightly, and wrongly makes nitride faster than silica in dilute HF, and Ge slower than Si in H₂O₂.", {"for": ["Sn(OH)₃–OSn(OH)₃", "Ti(OH)₃–OTi(OH)₃", "Zr(OH)₃–OZr(OH)₃", "Hf(OH)₃–OHf(OH)₃"], "about": "A metal starts with at most four neighbours here, fewer than it has in many solids, and so may react far more easily than its film. Its levels include its uptake of water, which is taken to be fast, so they aren't like for like with a nonmetal's. It can take up only the case's own few waters, which it shares with any second metal, so it may still have too few."}], "members": [{"member": "Si(OH)₃–OSi(OH)₃", "note": "Associative.", "ωB97M-V": 42.8, "PBE0-D3(BJ)": 49.0, "r²SCAN-D4": 43.9, "LC-ωPBE-D3(BJ)": 48.4, "ωB97M-V in C-PCM": 43.8}, {"member": "Ge(OH)₃–OGe(OH)₃", "note": "Associative.", "ωB97M-V": 31.2, "PBE0-D3(BJ)": 26.0, "r²SCAN-D4": 19.8, "LC-ωPBE-D3(BJ)": 36.0, "ωB97M-V in C-PCM": 22.9}, {"member": "Sn(OH)₃–OSn(OH)₃", "note": "Binding first.", "ωB97M-V": 52.1, "PBE0-D3(BJ)": 49.5, "r²SCAN-D4": 55.1, "LC-ωPBE-D3(BJ)": 54.2, "ωB97M-V in C-PCM": 49.7}, {"member": "Ti(OH)₃–OTi(OH)₃", "note": "Binding first.", "ωB97M-V": 41.1, "PBE0-D3(BJ)": 48.4, "r²SCAN-D4": 44.4, "LC-ωPBE-D3(BJ)": 35.6, "ωB97M-V in C-PCM": 41.4}, {"member": "Zr(OH)₃–OZr(OH)₃", "note": "Binding first.", "ωB97M-V": 57.6, "PBE0-D3(BJ)": 53.6, "r²SCAN-D4": 48.6, "LC-ωPBE-D3(BJ)": 58.4, "ωB97M-V in C-PCM": 45.1}, {"member": "Hf(OH)₃–OHf(OH)₃", "note": "Binding first.", "ωB97M-V": 55.6, "PBE0-D3(BJ)": 54.7, "r²SCAN-D4": 49.9, "LC-ωPBE-D3(BJ)": 58.3, "ωB97M-V in C-PCM": 49.4}], "agreement": {"margin": 4.0, "all methods": {"on_each_member's_sign": {"agree": 6, "disagree": 0}, "on_each_pair's_order": {"agree": 6, "disagree": 2, "too_close_to_tell": 7}}, "PBE0-D3(BJ) against ωB97M-V": {"on_each_member's_sign": {"agree": 6, "disagree": 0}, "on_each_pair's_order": {"agree": 10, "disagree": 0, "too_close_to_tell": 5}, "mean_difference": 0.133, "mean_absolute_difference_as_percent_of_the_mean_size": 9.3, "mean_absolute_difference_in_changes_between_members_as_percent_of_their_mean_size": 51.3}, "r²SCAN-D4 against ωB97M-V": {"on_each_member's_sign": {"agree": 6, "disagree": 0}, "on_each_pair's_order": {"agree": 11, "disagree": 1, "too_close_to_tell": 3}, "mean_difference": -3.12, "mean_absolute_difference_as_percent_of_the_mean_size": 11.9, "mean_absolute_difference_in_changes_between_members_as_percent_of_their_mean_size": 62.9}, "LC-ωPBE-D3(BJ) against ωB97M-V": {"on_each_member's_sign": {"agree": 6, "disagree": 0}, "on_each_pair's_order": {"agree": 11, "disagree": 0, "too_close_to_tell": 4}, "mean_difference": 1.75, "mean_absolute_difference_as_percent_of_the_mean_size": 7.7, "mean_absolute_difference_in_changes_between_members_as_percent_of_their_mean_size": 36.9}, "ωB97M-V in C-PCM against ωB97M-V": {"on_each_member's_sign": {"agree": 6, "disagree": 0}, "on_each_pair's_order": {"agree": 9, "disagree": 1, "too_close_to_tell": 5}, "mean_difference": -4.68, "mean_absolute_difference_as_percent_of_the_mean_size": 10.9, "mean_absolute_difference_in_changes_between_members_as_percent_of_their_mean_size": 52.5}}}, {"quantity": "the path's highest free energy above the separate reactants at 25 °C, in kJ/mol", "methods_and_checks": ["Each cluster is a free molecule, whose name gives the bond that breaks after a dash, or as atoms 1 and 2 of its SMILES, and one step's rate isn't a film's etch rate. The functionals' values are def2-TZVPD single points by PySCF 2.15.1, in SMD water unless another continuum is named, on B3LYP-D4's structures, which a learned potential proposed, and with B3LYP-D4's vibrations. Any CCSD(T) is Psi4 1.11's DLPNO, with MP2's correction to the basis limit and ωB97M-V's solvation. The separate reactants are the cluster alone, and the etchant with its waters, each at 1 mol/L but for water, which is pure. Every method's barrier is along the path whose top is the lowest found by ωB97M-V, though it may start from a minimum beside that path, and every method's highest free energy is on that same path, which needn't be the lowest by the other methods. These calculations missed their check against measurements. ωB97M-V's barriers are 13 kJ/mol (17%) off on average for molecules in water, and order 49 of 53 clearly different pairs rightly, but its differences are about as far off as the measured ones are large. Against films' etch rates it's 27 kJ/mol (30%) off for Si, Ge and their compounds, and 44 (54%) too low for metals' oxides. It orders only 24 of 35 clear pairs of films rightly, and wrongly makes nitride faster than silica in dilute HF, and Ge slower than Si in H₂O₂.", {"for": ["Sn(OH)₃–OSn(OH)₃", "Ti(OH)₃–OTi(OH)₃", "Zr(OH)₃–OZr(OH)₃", "Hf(OH)₃–OHf(OH)₃"], "about": "A metal starts with at most four neighbours here, fewer than it has in many solids, and so may react far more easily than its film. Its levels include its uptake of water, which is taken to be fast, so they aren't like for like with a nonmetal's. It can take up only the case's own few waters, which it shares with any second metal, so it may still have too few."}], "members": [{"member": "Si(OH)₃–OSi(OH)₃", "ωB97M-V": 42.1, "PBE0-D3(BJ)": 39.1, "r²SCAN-D4": 28.6, "LC-ωPBE-D3(BJ)": 48.4, "ωB97M-V in C-PCM": 35.2}, {"member": "Ge(OH)₃–OGe(OH)₃", "ωB97M-V": 31.2, "PBE0-D3(BJ)": 26.0, "r²SCAN-D4": 11.1, "LC-ωPBE-D3(BJ)": 36.0, "ωB97M-V in C-PCM": 22.9}, {"member": "Sn(OH)₃–OSn(OH)₃", "ωB97M-V": -67.0, "PBE0-D3(BJ)": -53.0, "r²SCAN-D4": -84.2, "LC-ωPBE-D3(BJ)": -61.8, "ωB97M-V in C-PCM": -89.0}, {"member": "Ti(OH)₃–OTi(OH)₃", "ωB97M-V": 5.0, "PBE0-D3(BJ)": 15.5, "r²SCAN-D4": -3.6, "LC-ωPBE-D3(BJ)": 13.0, "ωB97M-V in C-PCM": -0.9}, {"member": "Zr(OH)₃–OZr(OH)₃", "ωB97M-V": -58.8, "PBE0-D3(BJ)": -24.4, "r²SCAN-D4": -58.6, "LC-ωPBE-D3(BJ)": -48.0, "ωB97M-V in C-PCM": -110.5}, {"member": "Hf(OH)₃–OHf(OH)₃", "ωB97M-V": -74.4, "PBE0-D3(BJ)": -43.5, "r²SCAN-D4": -72.7, "LC-ωPBE-D3(BJ)": -66.9, "ωB97M-V in C-PCM": -124.5}], "agreement": {"margin": 4.0, "all methods": {"on_each_member's_sign": {"agree": 5, "disagree": 0, "too_close_to_tell": 1}, "on_each_pair's_order": {"agree": 13, "disagree": 2}}, "PBE0-D3(BJ) against ωB97M-V": {"on_each_member's_sign": {"agree": 6, "disagree": 0}, "on_each_pair's_order": {"agree": 14, "disagree": 1}, "mean_difference": 13.6, "mean_absolute_difference_as_percent_of_the_mean_size": 35.2, "mean_absolute_difference_in_changes_between_members_as_percent_of_their_mean_size": 32.2}, "r²SCAN-D4 against ωB97M-V": {"on_each_member's_sign": {"agree": 5, "disagree": 0, "too_close_to_tell": 1}, "on_each_pair's_order": {"agree": 14, "disagree": 1}, "mean_difference": -9.58, "mean_absolute_difference_as_percent_of_the_mean_size": 22.0, "mean_absolute_difference_in_changes_between_members_as_percent_of_their_mean_size": 17.7}, "LC-ωPBE-D3(BJ) against ωB97M-V": {"on_each_member's_sign": {"agree": 6, "disagree": 0}, "on_each_pair's_order": {"agree": 15, "disagree": 0}, "mean_difference": 7.1, "mean_absolute_difference_as_percent_of_the_mean_size": 15.3, "mean_absolute_difference_in_changes_between_members_as_percent_of_their_mean_size": 4.2}, "ωB97M-V in C-PCM against ωB97M-V": {"on_each_member's_sign": {"agree": 5, "disagree": 0, "too_close_to_tell": 1}, "on_each_pair's_order": {"agree": 14, "disagree": 1}, "mean_difference": -24.2, "mean_absolute_difference_as_percent_of_the_mean_size": 52.0, "mean_absolute_difference_in_changes_between_members_as_percent_of_their_mean_size": 39.6}}}]}